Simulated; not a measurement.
{"series": "Pairs of Hf on a site of Y with a defect on a site of O in bixbyite Y2O3, at the charge +1", "what_changes": "the partner", "about": "These values are gathered from the members' own records, and the series may have further members that aren't given here. A pair of members is compared in the methods that have both. The methods disagree on it if two put it in opposite orders, each by more than any stated margin, and it's otherwise too close to tell if one is within that margin. Signs are counted likewise. A percentage is null where the mean size is within the margin. Agreement between methods doesn't show that they're right.", "quantities": [{"quantity": "the relaxation volume with the Fermi level tied to the conduction band's edge, in Å³", "methods_and_checks": ["Plane-wave PAW DFT, from supercells' stresses, with each method on its own lattice. Against measurements, and as a share of their mean size, HSE06 missed the volumes of 12 dopants in Si, Ge, GaAs and diamond by 20% on average, the pressure shifts of 16 levels in Si, Ge, GaAs and InP by 19%, and the traceless dipoles of 6 defects in Si and diamond by 26%, with every clear sign right. Most of those levels' shifts are largely the band's own. No other host was checked, and so no oxide or nitride."], "members": [{"member": "N on a site of O", "HSE06": -0.3, "DD-r²SCAN": -0.4, "r²SCAN": -1.0}, {"member": "a vacancy of O", "HSE06": -1.6, "DD-r²SCAN": -1.8, "r²SCAN": -2.1, "HSEsol": -1.7}], "agreement": {"margin": 0.7, "all methods": {"on_each_member's_sign": {"agree": 1, "disagree": 0, "too_close_to_tell": 1}, "on_each_pair's_order": {"agree": 1, "disagree": 0}}, "DD-r²SCAN against HSE06": {"on_each_member's_sign": {"agree": 1, "disagree": 0, "too_close_to_tell": 1}, "on_each_pair's_order": {"agree": 1, "disagree": 0}, "mean_difference": -0.15, "mean_absolute_difference_as_percent_of_the_mean_size": 15.8, "mean_absolute_difference_in_changes_between_members_as_percent_of_their_mean_size": 7.7}, "r²SCAN against HSE06": {"on_each_member's_sign": {"agree": 1, "disagree": 0, "too_close_to_tell": 1}, "on_each_pair's_order": {"agree": 1, "disagree": 0}, "mean_difference": -0.6, "mean_absolute_difference_as_percent_of_the_mean_size": 63.2, "mean_absolute_difference_in_changes_between_members_as_percent_of_their_mean_size": 15.4}}}]}